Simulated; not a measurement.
{"material": "Pbcm TlF(100) on I-42d SiO₂(100)", "family": "junctions of semiconductors and insulators", "design": {"substrate": "SiO2 I-42d", "film": "TlF", "fit": 1}, "method": "One abrupt interface between two stoichiometric slabs in vacuum, at 0 K, with the film strained to the substrate. Indices are on the axes of each space group's standard setting. Each crystal was relaxed beforehand in r²SCAN+rVV10 in VASP. The learned potential PET-MAD ranked its faces and endings, and with D3 chose the arrangement, and but for magnetic metals and some other magnets set the film's thinning and inner displacements and each slab's far face, which DFT holds as they are. r²SCAN+rVV10 in our DFT code (PAW, 480 eV, dipole correction) relaxed up to 6 Å on each side of the interface, and the same atoms of each slab alone, for up to three pairs of endings. The values are those of the pair with the highest work of separation less the cost of its two cuts, which is the potential's less what the bare slabs gain in DFT. That pair's bare substrate is then looked up in a table, made once beforehand, of the slabs that this library's calculations relaxed for the same cut of that face. The lowest in the same cell and on the same k-mesh is taken, unless one on another mesh, or in a smaller cell that tiles this one, is clearly lower. Any with more paired anions is passed over. The table's slab is run as it stands, in this cell and on this k-mesh, and here it's 1.06 J/m² lower than the search's own. So the work of separation, the substrate's bare levels and the dipole are that slab's. The bare film is the search's own, and may not be its lowest. The film is then joined to that slab again, as it is wherever under 0.5 J/m² of work is left. On that build the new cell ends 0.53 J/m² below the first, so it's reported, and its positions from the learned potential are that placing's. The single points of both bare slabs are then that build's too, as are the bulk runs that line the slabs up. HSE06's edges are from an earlier build, and keep the places that they have there against the middle of r²SCAN+rVV10's gap. Band edges are those of the unstrained bulk crystals in HSE06, plus any spin–orbit shift, lined up by the atoms' potentials in each slab's middle, and followed to the interface along any field there. The spin–orbit shifts of TlF are HSE06's own, on that build. They're how far the whole zone's edges move, against the mean potential, when the coupling is turned on.", "check_against_measurements": {"summary": "The valence offsets were compared with published measurements on 103 pairs, whatever face was measured, and the conduction offsets on 40, many of them derived from measured gaps. They were 0.91 and 0.93 eV off (root mean square). Half of the valence offsets were within 0.38 eV, but 19 missed by over 1 eV, and the worst by 3.9 eV. Sorted afterwards, those with a face that is said to be made neutral by a partly filled plane, or with a warning of a field, did no better than predicting no change, and those with a gap of over 6 eV were about 1.2 eV off. The work and the dipole are unchecked. About a fifth of the library was added after this comparison: most of its magnets, ordered alloys and semimetals, every crystal of over 24 atoms, and those with Pr, Nd or a noble gas.", "properties": {"valence offset": {"bar": "missed, with a mean error in a change of 0.92 eV, against a bar of 0.35 and 1.76 for predicting no change", "least_change_taken_as_resolved": "0.95 eV"}, "conduction offset": {"bar": "missed, with a mean error in a change of 0.70 eV, against a bar of 0.35 and 1.42 for predicting no change", "least_change_taken_as_resolved": "0.95 eV"}}}, "known_limit": "Our DFT code often warns that a k-mesh, which is shifted off Γ, lacks the crystal's symmetry. For 107 bulk crystals with that warning, the HSE06 gaps were within 0.1 eV of VASP's. Its effect on the slabs is untested.", "warnings": ["Nothing tests how far the two crystals would react in time, or whether this interface could be grown. Other faces, endings or oxygen contents can give very different values."], "caution": "Some of these results are doubtful; see the notes after them.", "substrate": {"formula": "SiO2", "space_group": "I-42d", "lattice_lengths_A": [4.886, 4.886, 7.298], "face": "(100)", "cells_in_the_ending": 1, "outer_planes_before_relaxing": "O, O at 0.7 Å, Si₂ at 1.2 Å, O at 1.7 Å (the cut goes through a plane of O₂, and leaves it partly filled, with O)", "on_the_relaxed_bare_face": "each element's outermost atom lies at a depth of 0.0 Å for O and 1.2 Å for Si", "hse06_gap_eV": 7.83, "r2scan_rvv10_gap_without_spin_orbit_coupling_eV": 6.54, "spin_orbit_coupling_included": false, "bare_ionisation_energy_eV": 9.78, "bare_electron_affinity_eV": 1.95}, "film": {"formula": "TlF", "space_group": "Pbcm", "lattice_lengths_A": [6.046, 5.356, 5.044], "face": "(100)", "cells_in_the_ending": 1, "outer_planes_before_relaxing": "Tl₂, F₂ at 0.8 Å, F₂ at 2.4 Å", "on_the_relaxed_bare_face": "each element's outermost atom lies at a depth of 0.0 Å for Tl and 0.8 Å for F", "note": "The lattice lengths are the unstrained crystal's, and the bare levels the strained film's.", "hse06_gap_eV": 3.43, "r2scan_rvv10_gap_without_spin_orbit_coupling_eV": 3.12, "spin_orbit_coupling_included": true, "bare_ionisation_energy_eV": 6.12, "bare_electron_affinity_eV": 2.69}, "fit": "4 cells of TlF(100) on 3 of SiO₂(100), with [01-1] along [001], in 107.0 Å² and 240 atoms; the film is strained by +2.5% and −3.5% in the plane and +0.6% along its normal", "values": {"valence_offset_eV": 3.7, "conduction_offset_eV": -0.69, "work_of_separation_J_per_m2": 0.15, "shortest_distance_across_A": 3.24, "interface_dipole_eV": 0.05, "alignment": "straddling (type I), with the lower conduction edge in TlF and the higher valence edge in TlF"}, "standard_errors": {}, "definitions": {"valence_offset_eV": "The film's valence edge less the substrate's.", "conduction_offset_eV": "The film's conduction edge less the substrate's.", "work_of_separation_J_per_m2": "The energy to part the interface into two relaxed slabs, with the film still strained.", "shortest_distance_across_A": "The shortest distance between an atom of the substrate and one of the film.", "interface_dipole_eV": "How far joining raises the film's levels against the substrate's, from where a common vacuum level puts them."}, "search": ["the learned potential PET-MAD, with D3's dispersion, relaxed 32 placings, and has a work of separation of 0.66 J/m² for the first joined cell, against its own bare slabs", "SiO₂ ends, before relaxing and in one cell of its face, in O, O at 0.7 Å, Si₂ at 1.2 Å, O at 1.7 Å (the cut goes through a plane of O₂, and leaves it partly filled, with O)", "TlF ends, before relaxing and in one cell of its face, in Tl₂, F₂ at 0.8 Å, F₂ at 2.4 Å"], "other_endings": [], "bonding": "shortest distance across 3.24 Å (Tl–O, the film's atom first); contacts within 1.17 times their covalent radii and 0.7 Å of both atoms' shortest: none", "structure": {"cell_A": [[0.0, 7.298, 0.0], [-14.657, 0.0, 0.0], [0.0, 0.0, 50.4]], "symbols": "O O Si Si O O O O Si Si O O O O Si Si O O O O Si Si O O O O Si Si O O O O Si Si O O O O Si Si O O O O Si Si O O O O Si Si O O O O Si Si O O O O Si Si O O O O Si Si O O O O Si Si O O O O Si Si O O O O Si Si O O O O Si Si O O O O Si Si O O O O Si Si O O O O Si Si O O O O Si Si O O O O Si Si O O O O Si Si O O O O Si Si O O O O Si Si O O Tl Tl F F F F Tl Tl Tl Tl F F F F Tl Tl Tl Tl F F F F Tl Tl Tl Tl F F F F Tl Tl Tl Tl F F F F Tl Tl Tl Tl F F F F Tl Tl Tl Tl F F F F Tl Tl Tl Tl F F F F Tl Tl Tl Tl F F F F Tl Tl Tl Tl F F F F Tl Tl Tl Tl F F F F Tl Tl Tl Tl F F F F Tl Tl", "substrate_atoms": 144, "positions_from_the_learned_potential_A": [[-5.68, 0.76, 6.82], [-8.7, 2.74, 7.49], [-9.94, 1.63, 7.88], [-7.6, 3.28, 8.45], [-6.15, 2.75, 8.6], [-7.91, 4.59, 9.27], [-9.23, 1.02, 9.25], [-6.03, 6.36, 9.93], [-7.28, 5.53, 10.48], [-4.84, 0.05, 10.44], [-8.48, 6.47, 10.97], [-5.41, 0.91, 11.68], [-6.8, 4.55, 11.67], [-8.55, 2.74, 12.38], [-4.89, 1.82, 12.91], [-7.33, 3.65, 12.91], [-6.11, 2.74, 13.43], [-7.86, 4.56, 14.13], [-9.24, 0.91, 14.13], [-6.11, 6.39, 14.82], [-7.33, 5.47, 15.35], [-9.77, 0.0, 15.35], [-8.55, 6.39, 15.88], [-5.41, 0.91, 16.57], [-6.8, 4.56, 16.57], [-8.55, 2.74, 17.26], [-4.89, 1.82, 17.79], [-7.33, 3.65, 17.79], [-6.11, 2.74, 18.32], [-7.86, 4.56, 19.01], [-9.24, 0.91, 19.01], [-6.11, 6.39, 19.71], [-7.33, 5.47, 20.23], [-9.77, 0.0, 20.23], [-8.55, 6.39, 20.73], [-5.17, 0.95, 21.5], [-7.08, 4.45, 21.43], [-7.83, 2.14, 22.5], [-4.54, 1.85, 22.69], [-6.91, 3.47, 22.66], [-5.31, 3.25, 22.67], [-7.29, 4.11, 24.1], [-9.65, 1.04, 24.15], [-6.53, 6.5, 23.21], [-7.27, 5.68, 24.45], [-10.12, 6.85, 24.52], [-8.77, 6.05, 24.82], [-6.11, 6.24, 25.5], [-0.8, 0.76, 6.82], [-3.82, 2.74, 7.49], [-5.05, 1.63, 7.88], [-2.72, 3.28, 8.45], [-1.26, 2.75, 8.6], [-3.02, 4.59, 9.27], [-4.34, 1.02, 9.25], [-1.14, 6.36, 9.93], [-2.4, 5.53, 10.48], [-14.62, 0.05, 10.44], [-3.59, 6.47, 10.97], [-0.53, 0.91, 11.68], [-1.92, 4.55, 11.67], [-3.66, 2.74, 12.38], [0.0, 1.82, 12.91], [-2.44, 3.65, 12.91], [-1.22, 2.74, 13.43], [-2.97, 4.56, 14.13], [-4.36, 0.91, 14.13], [-1.22, 6.39, 14.82], [-2.44, 5.47, 15.35], [-4.89, 0.0, 15.35], [-3.66, 6.39, 15.88], [-0.53, 0.91, 16.57], [-1.92, 4.56, 16.57], [-3.66, 2.74, 17.26], [0.0, 1.82, 17.79], [-2.44, 3.65, 17.79], [-1.22, 2.74, 18.32], [-2.97, 4.56, 19.01], [-4.36, 0.91, 19.01], [-1.22, 6.39, 19.71], [-2.44, 5.47, 20.23], [-4.89, 0.0, 20.23], [-3.66, 6.39, 20.73], [-0.3, 1.0, 21.46], [-2.19, 4.42, 21.42], [-2.95, 2.12, 22.54], [-14.28, 1.83, 22.67], [-2.03, 3.46, 22.68], [-0.45, 3.2, 22.77], [-2.45, 4.15, 24.09], [-4.95, 1.19, 24.13], [-1.22, 6.27, 23.13], [-2.4, 5.75, 24.18], [-5.3, 6.92, 24.23], [-3.9, 6.21, 23.93], [-1.6, 6.5, 25.43], [-10.57, 0.76, 6.82], [-13.59, 2.74, 7.49], [-0.17, 1.63, 7.88], [-12.49, 3.28, 8.45], [-11.03, 2.75, 8.6], [-12.79, 4.59, 9.27], [-14.11, 1.02, 9.25], [-10.91, 6.36, 9.93], [-12.17, 5.53, 10.48], [-9.73, 0.05, 10.44], [-13.37, 6.47, 10.97], [-10.3, 0.91, 11.68], [-11.69, 4.55, 11.67], [-13.44, 2.74, 12.38], [-9.77, 1.82, 12.91], [-12.21, 3.65, 12.91], [-10.99, 2.74, 13.43], [-12.74, 4.56, 14.13], [-14.13, 0.91, 14.13], [-10.99, 6.39, 14.82], [-12.21, 5.47, 15.35], [0.0, 0.0, 15.35], [-13.44, 6.39, 15.88], [-10.3, 0.91, 16.57], [-11.69, 4.56, 16.57], [-13.44, 2.74, 17.26], [-9.77, 1.82, 17.79], [-12.21, 3.65, 17.79], [-10.99, 2.74, 18.32], [-12.74, 4.56, 19.01], [-14.13, 0.91, 19.01], [-10.99, 6.39, 19.71], [-12.21, 5.47, 20.23], [0.0, 0.0, 20.23], [-13.44, 6.38, 20.74], [-10.07, 0.95, 21.51], [-11.88, 4.48, 21.45], [-12.72, 2.18, 22.46], [-9.4, 1.79, 22.72], [-11.78, 3.5, 22.7], [-10.21, 3.17, 22.82], [-12.23, 4.12, 24.14], [-14.53, 1.07, 24.08], [-11.21, 6.37, 23.36], [-12.17, 5.69, 24.54], [-0.35, 6.87, 24.4], [-13.68, 6.08, 24.82], [-11.18, 6.33, 25.7], [-0.3, 2.7, 43.58], [-3.9, 2.76, 43.58], [-13.21, 4.44, 42.82], [-1.97, 4.67, 42.82], [-3.8, 2.86, 41.15], [-0.38, 2.6, 41.15], [-2.06, 4.59, 40.39], [-13.12, 4.52, 40.39], [-0.31, 2.68, 37.47], [-3.87, 2.78, 37.47], [-13.27, 4.36, 36.71], [-1.9, 4.73, 36.71], [-3.73, 2.91, 35.04], [-0.43, 2.54, 35.04], [-2.03, 4.6, 34.28], [-13.13, 4.5, 34.28], [-0.28, 2.7, 31.35], [-3.89, 2.76, 31.35], [-13.19, 4.44, 30.58], [-1.96, 4.67, 30.58], [-3.81, 2.84, 28.94], [-0.36, 2.62, 28.94], [-2.06, 4.58, 28.17], [-13.1, 4.53, 28.17], [-7.63, 2.7, 43.58], [-11.23, 2.76, 43.58], [-5.88, 4.44, 42.82], [-9.29, 4.67, 42.82], [-11.12, 2.86, 41.15], [-7.71, 2.6, 41.15], [-9.39, 4.59, 40.39], [-5.79, 4.52, 40.39], [-7.64, 2.68, 37.47], [-11.2, 2.78, 37.47], [-5.94, 4.36, 36.71], [-9.23, 4.73, 36.71], [-11.06, 2.91, 35.04], [-7.76, 2.54, 35.04], [-9.36, 4.6, 34.28], [-5.8, 4.5, 34.28], [-7.61, 2.7, 31.35], [-11.21, 2.76, 31.35], [-5.86, 4.44, 30.58], [-9.3, 4.67, 30.58], [-11.13, 2.84, 28.94], [-7.69, 2.63, 28.94], [-9.39, 4.58, 28.17], [-5.77, 4.53, 28.17], [-3.96, 6.35, 43.58], [-7.57, 6.41, 43.58], [-2.22, 0.79, 42.82], [-5.63, 1.02, 42.82], [-7.46, 6.51, 41.15], [-4.05, 6.25, 41.15], [-5.72, 0.94, 40.39], [-2.13, 0.87, 40.39], [-3.98, 6.33, 37.47], [-7.54, 6.43, 37.47], [-2.28, 0.71, 36.71], [-5.57, 1.08, 36.71], [-7.39, 6.56, 35.04], [-4.1, 6.19, 35.04], [-5.7, 0.96, 34.28], [-2.14, 0.85, 34.28], [-3.95, 6.35, 31.35], [-7.55, 6.41, 31.35], [-2.2, 0.79, 30.58], [-5.63, 1.03, 30.58], [-7.47, 6.49, 28.94], [-4.03, 6.27, 28.93], [-5.72, 0.93, 28.17], [-2.11, 0.88, 28.17], [-11.29, 6.35, 43.58], [-0.24, 6.41, 43.58], [-9.54, 0.79, 42.82], [-12.96, 1.02, 42.82], [-0.13, 6.51, 41.15], [-11.37, 6.25, 41.15], [-13.05, 0.94, 40.39], [-9.45, 0.87, 40.39], [-11.31, 6.33, 37.47], [-0.21, 6.43, 37.47], [-9.61, 0.71, 36.71], [-12.89, 1.08, 36.71], [-0.06, 6.56, 35.04], [-11.42, 6.19, 35.04], [-13.03, 0.96, 34.28], [-9.46, 0.85, 34.28], [-11.27, 6.35, 31.35], [-0.22, 6.41, 31.35], [-9.53, 0.79, 30.58], [-12.96, 1.03, 30.58], [-0.14, 6.49, 28.94], [-11.35, 6.27, 28.94], [-13.05, 0.93, 28.17], [-9.44, 0.88, 28.17]], "relaxed_positions_A": [[-5.68, 0.76, 6.82], [-8.7, 2.74, 7.49], [-9.94, 1.63, 7.88], [-7.6, 3.28, 8.45], [-6.15, 2.75, 8.6], [-7.91, 4.59, 9.27], [-9.23, 1.02, 9.25], [-6.03, 6.36, 9.93], [-7.28, 5.53, 10.48], [-4.84, 0.05, 10.44], [-8.48, 6.47, 10.97], [-5.41, 0.91, 11.68], [-6.8, 4.55, 11.67], [-8.55, 2.74, 12.38], [-4.89, 1.82, 12.91], [-7.33, 3.65, 12.91], [-6.11, 2.74, 13.43], [-7.86, 4.56, 14.13], [-9.24, 0.91, 14.13], [-6.11, 6.39, 14.82], [-7.33, 5.47, 15.35], [-9.77, 0.0, 15.35], [-8.55, 6.39, 15.88], [-5.41, 0.91, 16.57], [-6.8, 4.56, 16.57], [-8.55, 2.74, 17.26], [-4.89, 1.82, 17.79], [-7.33, 3.65, 17.79], [-6.11, 2.74, 18.32], [-7.86, 4.56, 19.01], [-9.24, 0.91, 19.01], [-6.11, 6.39, 19.71], [-7.33, 5.47, 20.23], [-9.77, 0.0, 20.23], [-8.55, 6.39, 20.73], [-5.16, 0.96, 21.5], [-7.07, 4.46, 21.43], [-7.82, 2.14, 22.5], [-4.52, 1.86, 22.69], [-6.89, 3.47, 22.66], [-5.29, 3.25, 22.67], [-7.28, 4.12, 24.1], [-9.64, 1.06, 24.15], [-6.53, 6.5, 23.2], [-7.28, 5.69, 24.44], [-10.13, 6.87, 24.51], [-8.79, 6.04, 24.78], [-6.15, 6.28, 25.51], [-0.8, 0.76, 6.82], [-3.82, 2.74, 7.49], [-5.05, 1.63, 7.88], [-2.72, 3.28, 8.45], [-1.26, 2.75, 8.6], [-3.02, 4.59, 9.27], [-4.34, 1.02, 9.25], [-1.14, 6.36, 9.93], [-2.4, 5.53, 10.48], [-14.62, 0.05, 10.44], [-3.59, 6.47, 10.97], [-0.53, 0.91, 11.68], [-1.92, 4.55, 11.67], [-3.66, 2.74, 12.38], [0.0, 1.82, 12.91], [-2.44, 3.65, 12.91], [-1.22, 2.74, 13.43], [-2.97, 4.56, 14.13], [-4.36, 0.91, 14.13], [-1.22, 6.39, 14.82], [-2.44, 5.47, 15.35], [-4.89, 0.0, 15.35], [-3.66, 6.39, 15.88], [-0.53, 0.91, 16.57], [-1.92, 4.56, 16.57], [-3.66, 2.74, 17.26], [0.0, 1.82, 17.79], [-2.44, 3.65, 17.79], [-1.22, 2.74, 18.32], [-2.97, 4.56, 19.01], [-4.36, 0.91, 19.01], [-1.22, 6.39, 19.71], [-2.44, 5.47, 20.23], [-4.89, 0.0, 20.23], [-3.66, 6.39, 20.73], [-0.28, 1.0, 21.46], [-2.19, 4.42, 21.42], [-2.93, 2.12, 22.54], [-14.27, 1.84, 22.67], [-2.02, 3.46, 22.68], [-0.43, 3.22, 22.75], [-2.44, 4.15, 24.09], [-4.94, 1.2, 24.13], [-1.25, 6.3, 23.12], [-2.4, 5.75, 24.19], [-5.31, 6.94, 24.24], [-3.91, 6.2, 23.99], [-1.58, 6.5, 25.43], [-10.57, 0.76, 6.82], [-13.59, 2.74, 7.49], [-0.17, 1.63, 7.88], [-12.49, 3.28, 8.45], [-11.03, 2.75, 8.6], [-12.79, 4.59, 9.27], [-14.11, 1.02, 9.25], [-10.91, 6.36, 9.93], [-12.17, 5.53, 10.48], [-9.73, 0.05, 10.44], [-13.37, 6.47, 10.97], [-10.3, 0.91, 11.68], [-11.69, 4.55, 11.67], [-13.44, 2.74, 12.38], [-9.77, 1.82, 12.91], [-12.21, 3.65, 12.91], [-10.99, 2.74, 13.43], [-12.74, 4.56, 14.13], [-14.13, 0.91, 14.13], [-10.99, 6.39, 14.82], [-12.21, 5.47, 15.35], [0.0, 0.0, 15.35], [-13.44, 6.39, 15.88], [-10.3, 0.91, 16.57], [-11.69, 4.56, 16.57], [-13.44, 2.74, 17.26], [-9.77, 1.82, 17.79], [-12.21, 3.65, 17.79], [-10.99, 2.74, 18.32], [-12.74, 4.56, 19.01], [-14.13, 0.91, 19.01], [-10.99, 6.39, 19.71], [-12.21, 5.47, 20.23], [0.0, 0.0, 20.23], [-13.44, 6.38, 20.74], [-10.06, 0.96, 21.5], [-11.89, 4.48, 21.45], [-12.7, 2.18, 22.47], [-9.39, 1.8, 22.71], [-11.77, 3.5, 22.7], [-10.19, 3.18, 22.8], [-12.21, 4.12, 24.14], [-14.55, 1.09, 24.08], [-11.21, 6.39, 23.35], [-12.17, 5.69, 24.52], [-0.36, 6.89, 24.38], [-13.69, 6.08, 24.76], [-11.19, 6.35, 25.68], [-0.3, 2.7, 43.57], [-3.9, 2.76, 43.57], [-13.21, 4.44, 42.81], [-1.97, 4.67, 42.81], [-3.79, 2.86, 41.14], [-0.38, 2.6, 41.14], [-2.06, 4.59, 40.38], [-13.12, 4.52, 40.38], [-0.31, 2.68, 37.46], [-3.87, 2.78, 37.45], [-13.27, 4.36, 36.7], [-1.9, 4.73, 36.7], [-3.73, 2.91, 35.03], [-0.43, 2.54, 35.02], [-2.03, 4.61, 34.27], [-13.13, 4.5, 34.27], [-0.27, 2.71, 31.34], [-3.89, 2.75, 31.37], [-13.18, 4.44, 30.54], [-1.97, 4.67, 30.58], [-3.81, 2.84, 28.97], [-0.33, 2.65, 28.92], [-2.06, 4.58, 28.17], [-13.1, 4.53, 28.15], [-7.62, 2.7, 43.57], [-11.23, 2.76, 43.57], [-5.88, 4.44, 42.81], [-9.29, 4.67, 42.81], [-11.12, 2.86, 41.14], [-7.71, 2.6, 41.14], [-9.39, 4.59, 40.38], [-5.79, 4.52, 40.38], [-7.64, 2.68, 37.46], [-11.2, 2.78, 37.45], [-5.94, 4.36, 36.7], [-9.23, 4.73, 36.7], [-11.05, 2.91, 35.03], [-7.76, 2.54, 35.02], [-9.36, 4.61, 34.27], [-5.8, 4.5, 34.27], [-7.62, 2.7, 31.35], [-11.22, 2.75, 31.32], [-5.87, 4.44, 30.6], [-9.31, 4.67, 30.56], [-11.14, 2.82, 28.9], [-7.71, 2.6, 28.94], [-9.39, 4.57, 28.15], [-5.77, 4.49, 28.18], [-3.96, 6.35, 43.57], [-7.57, 6.41, 43.57], [-2.21, 0.79, 42.81], [-5.63, 1.02, 42.81], [-7.46, 6.51, 41.14], [-4.04, 6.25, 41.14], [-5.72, 0.94, 40.38], [-2.12, 0.87, 40.38], [-3.98, 6.33, 37.46], [-7.54, 6.43, 37.45], [-2.28, 0.71, 36.7], [-5.56, 1.08, 36.7], [-7.39, 6.56, 35.03], [-4.09, 6.19, 35.02], [-5.7, 0.96, 34.27], [-2.13, 0.85, 34.27], [-3.94, 6.35, 31.34], [-7.56, 6.41, 31.33], [-2.18, 0.79, 30.6], [-5.64, 1.02, 30.59], [-7.47, 6.49, 28.91], [-4.03, 6.28, 28.91], [-5.72, 0.94, 28.17], [-2.12, 0.91, 28.18], [-11.29, 6.35, 43.57], [-0.24, 6.41, 43.57], [-9.54, 0.79, 42.81], [-12.96, 1.02, 42.81], [-0.13, 6.51, 41.14], [-11.37, 6.25, 41.14], [-13.05, 0.94, 40.38], [-9.45, 0.87, 40.38], [-11.3, 6.33, 37.46], [-0.21, 6.43, 37.45], [-9.61, 0.71, 36.7], [-12.89, 1.08, 36.7], [-0.06, 6.56, 35.03], [-11.42, 6.19, 35.02], [-13.02, 0.96, 34.27], [-9.46, 0.85, 34.27], [-11.27, 6.35, 31.33], [-0.22, 6.41, 31.33], [-9.53, 0.79, 30.54], [-12.96, 1.02, 30.54], [-0.15, 6.47, 28.9], [-11.35, 6.28, 28.93], [-13.05, 0.92, 28.14], [-9.43, 0.87, 28.15]], "largest_force_eV_per_A": 0.032}, "notes_on_the_results": {"warnings": ["Alone, the slab of SiO₂ has states deep in its gap, as a face that isn't fully reconstructed does. Its bare levels, the dipole and the work may therefore be far from a real surface's, and so may the line-up where the crystals hardly bond.", "The joined cell has rearranged, moving an atom of O in SiO₂ by 2.2 Å, and another search could end elsewhere.", "Alone, the slab of SiO₂ has rearranged, moving an atom of O by 2.2 Å, much as in the joined cell. Its bare levels are that slab's, and the work is measured against it.", "The comparison with measurements had each search's own bare slabs and joined cell, so it doesn't test a work that is found this way.", "The comparison with measurements had no search of the whole zone, and took every spin–orbit shift from r²SCAN, so it doesn't test how the edges of TlF are found here."]}, "run_times": ["structure search with the learned potential PET-MAD and D3 (240 atoms): 773 s on 16 vCPUs (AMD EPYC).", "r²SCAN+rVV10 potentials and edges of a bulk crystal in our DFT code, 2 runs (6 to 8 atoms): 4 to 6 s each on 16 vCPUs (AMD EPYC).", "HSE06 band edges of a bulk crystal in our DFT code, 2 runs (6 to 8 atoms): 8 s each on 16 vCPUs (AMD EPYC).", "r²SCAN+rVV10 relaxation of a slab in our DFT code, 3 runs (96 to 240 atoms): 92 to 811 s each on 16 vCPUs (Intel Xeon).", "r²SCAN+rVV10 single point of a slab in our DFT code, 3 runs (96 to 240 atoms): 80 to 417 s each on 16 vCPUs (Intel Xeon).", "r²SCAN+rVV10 single point of the table's slab in our DFT code (144 atoms): 66 s on 16 vCPUs (AMD EPYC).", "r²SCAN+rVV10 single point of a slab in our DFT code, 2 runs (240 atoms): 125 to 166 s each on 32 vCPUs (AMD EPYC).", "r²SCAN+rVV10 single point of a slab in our DFT code, 2 runs (96 to 144 atoms): 60 to 146 s each on 16 vCPUs (Intel Xeon).", "potentials and band edges of a bulk crystal in our DFT code, in r²SCAN+rVV10, 2 runs (6 to 8 atoms): 5 to 6 s each on 16 vCPUs (AMD EPYC, Intel Xeon).", "search of a film's placings with the learned potential PET-MAD and D3 (240 atoms): 196 s on 16 vCPUs (AMD EPYC).", "r²SCAN+rVV10 relaxation of a slab in our DFT code (240 atoms): 119 s on 32 vCPUs (AMD EPYC).", "HSE06 band edges of SiO₂, at listed points and over the zone, in our DFT code (6 atoms): 9 s on 16 vCPUs (AMD EPYC).", "HSE06 band edges of TlF, at listed points and over the zone, in our DFT code (8 atoms): 10 s on 16 vCPUs (AMD EPYC).", "HSE06 band edges of TlF over the zone, without and with spin–orbit coupling, each started from r²SCAN, in our DFT code (8 atoms): 56 s on 16 vCPUs (Intel Xeon)."]}